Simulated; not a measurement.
{"property": "wetting of a surface by a metal: the energies of its first pseudomorphic layers", "metal": "Pd", "substrate": "Mg(0001)", "series": ["Whole layers on Mg(0001), by the metal", "Whole layers of Pd, by the substrate"], "slab": "The slab was cut from the bulk crystal, and its lowest 2 atoms are held. Its cell has 8 atoms.", "method": "Plane-wave PAW DFT, with a dipole correction, a 15×15 k-mesh and 0.15 eV of Gaussian smearing, from which the energies are extrapolated to none. r²SCAN+rVV10 (cutoff 450 eV) chose the structures. PBEsol (420 eV), rev-vdW-DF2 (420 eV) and RPBE (420 eV) relaxed those again wherever they give a value, with no wider search. Each of these has its own lattice constant, with r²SCAN+rVV10's c/a. In the DFT code each final energy had a search for lower electronic states with collinear spins, which doesn't try every magnetic order. There is no spin–orbit, zero-point or thermal term, and no vibrations were calculated. The free atom is in each method's lowest state, which needn't be the real atom's.", "search": "Each layer has one atom in the face's smallest cell. It was relaxed from each deep hollow of the best stack so far. The stacks of two and three were also built whole on the clean slab, with each layer in either of its two deepest places, and relaxed. Each method then relaxed the best again from a shifted start with no symmetry, while the other places may be saddles. The buried layer began as the first, with its atom and the substrate's top one swapped. The face's smallest cell allows nothing with a longer period, such as a slightly denser or looser layer, a dislocation, a ripple, or an alloy or antiferromagnetic order within a layer, any of which could lie lower. The clean face is unreconstructed too, which favours wetting where the real one reconstructs.", "definitions": "A layer's energy is the best stack's with it less the best without it, for each atom, over the unstrained bulk metal. If the first is negative, a whole layer is lower than large islands on this bare surface, so the metal wets it in equilibrium. If it's positive, this pseudomorphic layer alone doesn't wet.", "known_errors": "This method missed our own mark against measurements. In r²SCAN+rVV10 the first layer's sign gave the observed growth in 29 of 35 pairs, and wrongly said 'wets' in 1 and 'does not wet' in 5, while guessing that metals alone are wetted gets 29. Most of the latter misses are cobalt's. Real growth needn't be in equilibrium, and no nitride or carbide was among those pairs. On twelve of their own faces, metals' layers, which should be zero, were within 0.04 eV of it (about 1% of their cohesive energies). The smallest cell can hold a layer that isn't stable. ", "doubts": ["Bulk Pd is magnetic in r²SCAN+rVV10 and RPBE, which the real metal isn't."], "layers'_energies_over_the_bulk_metal_eV": {"layer 1": {"r²SCAN+rVV10": -0.02, "PBEsol": -0.03, "rev-vdW-DF2": -0.13, "RPBE": -0.34}, "layer 2": {"r²SCAN+rVV10": 0.66, "PBEsol": 0.67, "rev-vdW-DF2": 0.6, "RPBE": 0.51}, "layer 3": {"r²SCAN+rVV10": 0.26, "PBEsol": 0.31, "rev-vdW-DF2": 0.27, "RPBE": 0.23}}, "agreement_on_the_sign": {"layer 1": "too close to tell, as a value is within 0.04 eV of zero", "layer 2": "all 4 methods agree", "layer 3": "all 4 methods agree"}, "first_layer's_change_of_the_surface_energy_J_per_m2": {"r²SCAN+rVV10": -0.05, "PBEsol": -0.05, "rev-vdW-DF2": -0.23, "RPBE": -0.61}, "first_layer's_binding_against_free_atoms_eV": {"r²SCAN+rVV10": 4.46, "PBEsol": 4.47, "rev-vdW-DF2": 4.15, "RPBE": 3.44}, "first_layer_buried_under_the_substrate's_top_layer_over_lying_on_it_eV": {"r²SCAN+rVV10": -0.89, "PBEsol": -0.94, "rev-vdW-DF2": -0.9, "RPBE": -0.7}, "free_atom's_unpaired_electrons": {"r²SCAN+rVV10": 0.0, "PBEsol": 0.0, "rev-vdW-DF2": 0.0, "RPBE": 0.0}, "bulk_metal_cohesive_energy_eV": {"r²SCAN+rVV10": 4.44, "PBEsol": 4.44, "rev-vdW-DF2": 4.02, "RPBE": 3.09}, "in_r²SCAN+rVV10": {"surface_cell_ang": [[3.177, 0.0], [1.588, 2.751]], "bulk_metal": "fcc, with a = 3.890 Å", "principal_strains_of_the_layers_percent": {"against its own fcc (111)": [15.5, 15.5]}, "clean_slab": {"work_function_eV": 3.81}, "with 1 layer": {"neighbours_beneath_from_the_first_layer_up": ["3 Mg at 2.58 Å, and straight above Mg at a depth of 4.44 Å"], "top_layer's_other_places_over_this_one_eV": {"3 Mg at 2.58 Å": 0.01}, "Hirshfeld_moments_from_the_first_layer_up_muB": [0.0], "top_layer's_d_band_centre_within_-10_to_8_eV_of_the_Fermi_level_eV": -1.96, "work_function_eV": 4.42, "atoms_ang": ["Mg 0.000 0.000 2.000", "Mg 3.177 1.834 4.570", "Mg 0.000 0.000 7.137", "Mg 3.177 1.834 9.697", "Mg 0.000 0.000 12.262", "Mg 3.177 1.834 14.820", "Mg 0.000 0.000 17.388", "Mg 3.177 1.834 20.018", "Pd 4.765 2.751 21.830"]}, "with 2 layers": {"neighbours_beneath_from_the_first_layer_up": ["3 Mg at 2.60 Å, and straight above Mg at a depth of 4.48 Å", "3 Pd at 2.72 Å, and straight above Mg at a depth of 3.86 Å"], "top_layer's_other_places_over_this_one_eV": {"3 Pd at 2.74 Å": 0.03}, "Hirshfeld_moments_from_the_first_layer_up_muB": [0.0, 0.0], "top_layer's_d_band_centre_within_-10_to_8_eV_of_the_Fermi_level_eV": -1.16, "work_function_eV": 5.06, "atoms_ang": ["Mg 0.000 0.000 2.000", "Mg 3.177 1.834 4.570", "Mg 0.000 0.000 7.132", "Mg 3.177 1.834 9.687", "Mg 0.000 0.000 12.246", "Mg 3.177 1.834 14.803", "Mg 0.000 0.000 17.374", "Mg 3.177 1.834 20.011", "Pd 4.765 2.751 21.857", "Pd 7.942 4.585 23.871"]}, "with 3 layers": {"neighbours_beneath_from_the_first_layer_up": ["3 Mg at 2.62 Å, and straight above Mg at a depth of 4.50 Å", "3 Pd at 2.72 Å, and straight above Mg at a depth of 3.87 Å", "3 Pd at 2.63 Å, and straight above Pd at a depth of 3.88 Å"], "top_layer's_other_places_over_this_one_eV": {"3 Pd at 2.64 Å": 0.01}, "Hirshfeld_moments_from_the_first_layer_up_muB": [0.05, 0.35, 0.4], "top_layer's_d_band_centre_within_-10_to_8_eV_of_the_Fermi_level_eV": -1.56, "work_function_eV": 4.91, "atoms_ang": ["Mg 0.000 0.000 2.000", "Mg 3.177 1.834 4.570", "Mg 0.000 0.001 7.136", "Mg 3.177 1.836 9.695", "Mg 0.000 0.002 12.259", "Mg 3.177 1.837 14.818", "Mg 0.000 0.004 17.392", "Mg 3.177 1.839 20.023", "Pd 4.765 2.756 21.890", "Pd 7.942 4.591 23.895", "Pd 9.530 5.508 25.774"]}, "with the buried layer": {"top_atoms_ang": ["Mg 3.177 1.834 14.832", "Mg 0.000 0.000 17.429", "Pd 3.177 1.834 19.359", "Mg 4.765 2.751 21.268"]}}, "run_times": ["r²SCAN+rVV10 relaxation of a bulk metal in the DFT code, 2 runs (1 to 2 atoms): 9 to 15 s each on 8 vCPUs (AMD EPYC).", "r²SCAN+rVV10 relaxation of a clean slab (8 atoms): 35 s on 16 vCPUs (AMD EPYC).", "r²SCAN+rVV10 relaxation of whole layers, with the search for lower states, in the DFT code, 20 runs (9 to 11 atoms): 77 to 1,150 s each on 8 vCPUs (AMD EPYC, AMD EPYC 9755, Intel Xeon).", "r²SCAN+rVV10 relaxation of whole layers from a shifted start, with no symmetry, in the DFT code, 8 runs (9 to 11 atoms): 53 to 283 s each on 8 vCPUs (AMD EPYC, Intel Xeon).", "PBEsol relaxation of a bulk metal in the DFT code, 2 runs (1 to 2 atoms): 7 s each on 8 vCPUs (AMD EPYC).", "PBEsol relaxation of a clean slab (8 atoms): 5 s on 16 vCPUs (AMD EPYC).", "PBEsol relaxation of whole layers, with the search for lower states, in the DFT code, 4 runs (9 to 11 atoms): 31 to 142 s each on 8 vCPUs (AMD EPYC).", "PBEsol relaxation of whole layers from a shifted start, with no symmetry, in the DFT code, 4 runs (9 to 11 atoms): 36 to 90 s each on 8 vCPUs (AMD EPYC).", "rev-vdW-DF2 relaxation of a bulk metal in the DFT code, 2 runs (1 to 2 atoms): 9 to 13 s each on 8 vCPUs (AMD EPYC).", "rev-vdW-DF2 relaxation of a clean slab (8 atoms): 8 s on 16 vCPUs (AMD EPYC).", "rev-vdW-DF2 relaxation of whole layers, with the search for lower states, in the DFT code, 4 runs (9 to 11 atoms): 56 to 236 s each on 8 vCPUs (AMD EPYC).", "rev-vdW-DF2 relaxation of whole layers from a shifted start, with no symmetry, in the DFT code, 4 runs (9 to 11 atoms): 32 to 140 s each on 8 vCPUs (AMD EPYC).", "RPBE relaxation of a bulk metal in the DFT code, 2 runs (1 to 2 atoms): 7 to 12 s each on 8 vCPUs (AMD EPYC).", "RPBE relaxation of a clean slab (8 atoms): 5 s on 16 vCPUs (AMD EPYC).", "RPBE relaxation of whole layers, with the search for lower states, in the DFT code, 4 runs (9 to 11 atoms): 88 to 167 s each on 8 vCPUs (AMD EPYC).", "RPBE relaxation of whole layers from a shifted start, with no symmetry, in the DFT code, 4 runs (9 to 11 atoms): 35 to 169 s each on 8 vCPUs (AMD EPYC).", "r²SCAN+rVV10 single point of a clean slab, with the search for lower states, in the DFT code (8 atoms): 29 s on 16 vCPUs (AMD EPYC).", "r²SCAN+rVV10 states of a free atom in the DFT code (1 atoms): 108 s on 8 vCPUs (AMD EPYC).", "PBEsol single point of a clean slab, with the search for lower states, in the DFT code (8 atoms): 26 s on 16 vCPUs (AMD EPYC).", "PBEsol states of a free atom in the DFT code (1 atoms): 14 s on 8 vCPUs (AMD EPYC).", "rev-vdW-DF2 single point of a clean slab, with the search for lower states, in the DFT code (8 atoms): 26 s on 16 vCPUs (AMD EPYC).", "rev-vdW-DF2 states of a free atom in the DFT code (1 atoms): 28 s on 8 vCPUs (AMD EPYC).", "RPBE single point of a clean slab, with the search for lower states, in the DFT code (8 atoms): 23 s on 16 vCPUs (AMD EPYC).", "RPBE states of a free atom in the DFT code (1 atoms): 18 s on 8 vCPUs (AMD EPYC)."]}